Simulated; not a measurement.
{"series": "The ideal strength of wurtzite GaN in tension along [0 0 0 1], with a guest on 1 of 8 Ga sites", "what_changes": "the guest", "about": "These values are gathered from the members' own records, and the series may have further members that aren't given here. A pair of members is compared in the methods that have both. The methods disagree on it if two put it in opposite orders, each by more than any stated margin, and it's otherwise too close to tell if one is within that margin. Signs are counted likewise. A percentage is null where the mean size is within the margin. Agreement between methods doesn't show that they're right.", "quantities": [{"quantity": "the peak stress, in GPa", "methods_and_checks": ["The ideal strength is the first peak of the true stress against the engineering strain, along a path that keeps the cell's periodicity and the symmetry that the load leaves. It is an upper bound for a crystal with no defects, and real ones usually fail far below it. But where a guest's first peak comes at under 65% of the strain of the pure host's, its path is followed on, and a clearly higher peak is given in its place, unless the cell keeps a strain of over 5% along the load, or a change in energy of over 0.2 eV, once it's unloaded from there. Each functional followed its own path in VASP 6.6.1 (a patched build), but any value of HSE06's is an estimate from a single point. Earlier instabilities were tested only in the pure host. Values of this sort haven't been checked against measurements."], "members": [{"member": "Be", "note": "In r²SCAN the peak is a later one. The stress has a first peak of 26.0 GPa at a strain of 9.4%, where the guest probably rearranges, and then climbs higher. In r²SCAN the structure changes abruptly, or the stress dips, just past 9.4% strain and 26.0 GPa, so its highest stress may be another form's. The functionals peak at very different strains, so they may not fail in the same way. At the highest stress, r²SCAN has a state with moments of up to 0.48 μB that is 11.0 meV an atom lower. On the same structure its stress is about 26.3 GPa, against 28.7 without spin. For this guest, a path was followed on if its first peak came at under 77% of the strain of the pure host's, and not 65%.", "r2SCAN": 28.7, "PBEsol": 27.7, "RPBE": 20.4, "HSE06": 27.8}, {"member": "B", "r2SCAN": 26.0, "PBEsol": 28.1, "RPBE": 21.4, "HSE06": 27.7}, {"member": "Mg", "note": "At the highest stress, r²SCAN has a state with moments of up to 0.19 μB that is 1.6 meV an atom lower. On the same structure its stress is about 32.3 GPa, against 32.3 without spin.", "r2SCAN": 32.3, "PBEsol": 31.4, "RPBE": 24.7, "HSE06": 33.0}, {"member": "Al", "r2SCAN": 35.4, "PBEsol": 34.5, "RPBE": 27.1, "HSE06": 35.7}, {"member": "Si", "r2SCAN": 23.9, "PBEsol": 24.1, "RPBE": 18.7, "HSE06": 23.9}, {"member": "Ca", "note": "The guest's cell distorts with no load, and only one of that distortion's orientations to the load was followed.", "r2SCAN": 25.0, "PBEsol": 24.4, "RPBE": 18.7, "HSE06": 25.2}, {"member": "Sc", "r2SCAN": 30.1, "PBEsol": 29.6, "RPBE": 23.1, "HSE06": 30.5}, {"member": "Mn", "r2SCAN": 32.8, "PBEsol": 32.0, "RPBE": 24.7, "HSE06": 33.0}, {"member": "Fe", "r2SCAN": 34.1, "PBEsol": 33.4, "RPBE": 26.0, "HSE06": 34.5}, {"member": "Zn", "note": "At the highest stress, r²SCAN has a state with moments of up to 0.2 μB that is 1.2 meV an atom lower. On the same structure its stress is about 34.1 GPa, against 34.2 without spin.", "r2SCAN": 34.2, "PBEsol": 33.7, "RPBE": 26.0, "HSE06": 34.6}, {"member": "Ge", "note": "At the highest stress, r²SCAN has a state with moments of up to 0.13 μB that is 0.3 meV an atom lower. On the same structure its stress is about 26.2 GPa, against 26.8 without spin.", "r2SCAN": 26.8, "PBEsol": 26.8, "RPBE": 20.7, "HSE06": 27.4}], "agreement": {"margin": 0.2, "all methods": {"on_each_member's_sign": {"agree": 11, "disagree": 0}, "on_each_pair's_order": {"agree": 49, "disagree": 3, "too_close_to_tell": 3}}, "PBEsol against r2SCAN": {"on_each_member's_sign": {"agree": 11, "disagree": 0}, "on_each_pair's_order": {"agree": 52, "disagree": 2, "too_close_to_tell": 1}, "mean_difference": -0.327, "mean_absolute_difference_as_percent_of_the_mean_size": 2.5, "mean_absolute_difference_in_changes_between_members_as_percent_of_their_mean_size": 17.4}, "RPBE against r2SCAN": {"on_each_member's_sign": {"agree": 11, "disagree": 0}, "on_each_pair's_order": {"agree": 49, "disagree": 3, "too_close_to_tell": 3}, "mean_difference": -7.07, "mean_absolute_difference_as_percent_of_the_mean_size": 23.6, "mean_absolute_difference_in_changes_between_members_as_percent_of_their_mean_size": 31.2}, "HSE06 against r2SCAN": {"on_each_member's_sign": {"agree": 11, "disagree": 0}, "on_each_pair's_order": {"agree": 51, "disagree": 1, "too_close_to_tell": 3}, "mean_difference": 0.364, "mean_absolute_difference_as_percent_of_the_mean_size": 1.8, "mean_absolute_difference_in_changes_between_members_as_percent_of_their_mean_size": 13.0}}}, {"quantity": "the peak stress's change from the pure host's, in per cent", "methods_and_checks": ["The ideal strength is the first peak of the true stress against the engineering strain, along a path that keeps the cell's periodicity and the symmetry that the load leaves. It is an upper bound for a crystal with no defects, and real ones usually fail far below it. But where a guest's first peak comes at under 65% of the strain of the pure host's, its path is followed on, and a clearly higher peak is given in its place, unless the cell keeps a strain of over 5% along the load, or a change in energy of over 0.2 eV, once it's unloaded from there. Each functional followed its own path in VASP 6.6.1 (a patched build), but any value of HSE06's is an estimate from a single point. Earlier instabilities were tested only in the pure host. Values of this sort haven't been checked against measurements."], "members": [{"member": "Be", "note": "In r²SCAN the peak is a later one. The stress has a first peak of 26.0 GPa at a strain of 9.4%, where the guest probably rearranges, and then climbs higher. In r²SCAN the structure changes abruptly, or the stress dips, just past 9.4% strain and 26.0 GPa, so its highest stress may be another form's. The functionals peak at very different strains, so they may not fail in the same way. At the highest stress, r²SCAN has a state with moments of up to 0.48 μB that is 11.0 meV an atom lower. On the same structure its stress is about 26.3 GPa, against 28.7 without spin. For this guest, a path was followed on if its first peak came at under 77% of the strain of the pure host's, and not 65%.", "r2SCAN": -17.1, "PBEsol": -17.5, "RPBE": -21.7}, {"member": "B", "r2SCAN": -24.8, "PBEsol": -16.3, "RPBE": -18.2}, {"member": "Mg", "note": "At the highest stress, r²SCAN has a state with moments of up to 0.19 μB that is 1.6 meV an atom lower. On the same structure its stress is about 32.3 GPa, against 32.3 without spin.", "r2SCAN": -6.6, "PBEsol": -6.4, "RPBE": -5.3}, {"member": "Al", "r2SCAN": 2.4, "PBEsol": 2.8, "RPBE": 3.8}, {"member": "Si", "r2SCAN": -31.0, "PBEsol": -28.2, "RPBE": -28.4}, {"member": "Ca", "note": "The guest's cell distorts with no load, and only one of that distortion's orientations to the load was followed.", "r2SCAN": -27.7, "PBEsol": -27.4, "RPBE": -28.4}, {"member": "Sc", "r2SCAN": -12.8, "PBEsol": -11.8, "RPBE": -11.6}, {"member": "Mn", "r2SCAN": -5.3, "PBEsol": -4.5, "RPBE": -5.5}, {"member": "Fe", "r2SCAN": -1.3, "PBEsol": -0.4, "RPBE": -0.5}, {"member": "Zn", "note": "At the highest stress, r²SCAN has a state with moments of up to 0.2 μB that is 1.2 meV an atom lower. On the same structure its stress is about 34.1 GPa, against 34.2 without spin.", "r2SCAN": -1.1, "PBEsol": 0.4, "RPBE": -0.6}, {"member": "Ge", "note": "At the highest stress, r²SCAN has a state with moments of up to 0.13 μB that is 0.3 meV an atom lower. On the same structure its stress is about 26.2 GPa, against 26.8 without spin.", "r2SCAN": -22.6, "PBEsol": -20.1, "RPBE": -20.7}], "agreement": {"margin": 2.0, "all methods": {"on_each_member's_sign": {"agree": 9, "disagree": 0, "too_close_to_tell": 2}, "on_each_pair's_order": {"agree": 49, "disagree": 2, "too_close_to_tell": 4}}, "PBEsol against r2SCAN": {"on_each_member's_sign": {"agree": 9, "disagree": 0, "too_close_to_tell": 2}, "on_each_pair's_order": {"agree": 50, "disagree": 1, "too_close_to_tell": 4}, "mean_difference": 1.68, "mean_absolute_difference_as_percent_of_the_mean_size": 12.6, "mean_absolute_difference_in_changes_between_members_as_percent_of_their_mean_size": 16.4}, "RPBE against r2SCAN": {"on_each_member's_sign": {"agree": 9, "disagree": 0, "too_close_to_tell": 2}, "on_each_pair's_order": {"agree": 49, "disagree": 2, "too_close_to_tell": 4}, "mean_difference": 0.982, "mean_absolute_difference_as_percent_of_the_mean_size": 14.3, "mean_absolute_difference_in_changes_between_members_as_percent_of_their_mean_size": 20.0}}}]}